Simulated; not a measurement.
{"material": "C2/m Ni₃Sn₄(001) on Pnnm In₄Se₃(010)", "family": "metals on semiconductors and insulators", "design": {"substrate": "In4Se3", "film": "Ni3Sn4", "fit": 1}, "method": "One abrupt interface between two stoichiometric slabs in vacuum, at 0 K, with the film strained to the substrate. Indices are on the axes of each space group's standard setting. Each crystal was relaxed beforehand in r²SCAN+rVV10 in VASP. The learned potential PET-MAD ranked its faces and endings, and with D3 chose the arrangement, and but for magnetic metals and some other magnets set the film's thinning and inner displacements and each slab's far face, which DFT holds as they are. r²SCAN+rVV10 in our DFT code (PAW, 480 eV, dipole correction) relaxed up to 6 Å on each side of the interface, and the same atoms of each slab alone, for up to three pairs of endings. The values are those of the pair with the highest work of separation less the cost of its two cuts, which is the potential's less what the bare slabs gain in DFT. Band edges are those of the unstrained bulk crystals in HSE06, plus any spin–orbit shift from r²SCAN in VASP, lined up by the atoms' potentials in each slab's middle, and followed to the interface along any field there.", "check_against_measurements": {"summary": "The barriers were compared with published measurements on 249 pairs, whatever face was measured and with a pair's two barriers related by its measured gap, and were 0.45 eV off for electrons and 0.53 for holes (root mean square), with the largest misses on wide gaps. Their differences between two substrates under one metal beat predicting none, though for electrons only narrowly without the gaps of over 5 eV, but those between two metals on one substrate didn't: they were 0.44 eV off against 0.38, though 70% of those measured at 0.2 eV or more had the right sign. The works were compared with those of 62 pairs, mostly from liquid drops on ceramics or glass and then raised by 28% (the median by which the solid metals' calculated surface energies exceed their liquids' measured surface tensions), and were 0.76 J/m² too high on average, most of all on nitrides, SiC and diamond, and their differences were worse than predicting none (1.04 against 0.54 J/m²). The dipole is unchecked. Where two metals' barriers were calculated to differ by 0.65 eV or more, the measured difference was typically a third of that, so a ranking of metals is the calculation's, and may not hold in real contacts. The 25 electron barriers that were calculated at 0.6 eV or less, with 1.5 eV or more for holes, were 0.5 eV too low on average. About a fifth of the library was added after this comparison: most of its magnets, ordered alloys and semimetals, every crystal of over 24 atoms, and those with Pr, Nd or a noble gas. Eleven electron barriers with those metals, seven of them Cr's, were then 0.77 eV off, or 0.43 without Cr on BN, which was 2.2 eV too low. Three more were stopped unfinished.", "properties": {"electron barrier": {"bar": "missed, with an error in a change of substrate of 0.63 eV, against a bar of 0.40 and 1.31 for predicting no change", "least_change_taken_as_resolved": "0.65 eV"}, "hole barrier": {"bar": "missed, with an error in a change of substrate of 0.80 eV, against a bar of 0.40 and 1.71 for predicting no change", "least_change_taken_as_resolved": "0.8 eV"}}, "failed": {"a barrier's change between two metals on one substrate": "an error of 0.44 eV, against a bar of 0.40 and 0.38 for predicting no change", "work of separation": "an error in a change of 1.04 J/m², against a bar of 0.45 and 0.54 for predicting no change"}}, "known_limit": "Against measurements of liquid metals on crystals with a gap, this method's works of separation did worse than predicting no change. They are those of ideal, clean faces, and can be many times the measured ones, above all on diamond, SiC and nitrides.", "warnings": ["Only those faces of In₄Se₃ that have small cells were tried, so it may have one of lower energy.", "Nothing tests how far the two crystals would react in time, or whether this interface could be grown. Other faces, endings or oxygen contents can give very different values."], "caution": "Some of these results are doubtful; see the notes after them.", "substrate": {"formula": "In4Se3", "space_group": "Pnnm", "lattice_lengths_A": [12.372, 15.444, 4.085], "face": "(010)", "cells_in_the_ending": 1, "outer_planes_before_relaxing": "InSe, In at 1.7 Å, Se at 2.6 Å", "on_the_relaxed_bare_face": "each element's outermost atom lies at a depth of 0.0 Å for Se and 0.4 Å for In", "hse06_gap_eV": 0.62, "r2scan_rvv10_gap_without_spin_orbit_coupling_eV": 0.45, "spin_orbit_coupling_included": true, "bare_ionisation_energy_eV": 4.86, "bare_electron_affinity_eV": 4.23}, "film": {"formula": "Ni3Sn4", "space_group": "C2/m", "lattice_lengths_A": [12.135, 4.041, 5.201], "face": "(001)", "cells_in_the_ending": 1, "outer_planes_before_relaxing": "NiSn, Sn at 0.7 Å, Ni at 1.7 Å, Sn at 2.6 Å", "on_the_relaxed_bare_face": "each element's outermost atom lies at a depth of 0.0 Å for Sn and 0.0 Å for Ni", "note": "The lattice lengths are the unstrained crystal's, and the bare levels the strained film's.", "bare_work_function_eV": 4.4}, "fit": "2 cells of Ni₃Sn₄(001) on 1 of In₄Se₃(010), with [010] along [001], in 50.5 Å² and 84 atoms; the film is strained by +1.9% and +1.1% in the plane and −1.0% along its normal", "values": {"electron_barrier_eV": 0.52, "hole_barrier_eV": 0.11, "work_of_separation_J_per_m2": 0.62, "shortest_distance_across_A": 2.32, "interface_dipole_eV": -0.35}, "standard_errors": {"electron_barrier_eV": 0.2, "hole_barrier_eV": 0.2, "interface_dipole_eV": 0.2}, "definitions": {"electron_barrier_eV": "The substrate's conduction edge less the Fermi level.", "hole_barrier_eV": "The Fermi level less the substrate's valence edge.", "work_of_separation_J_per_m2": "The energy to part the interface into two relaxed slabs, with the film still strained.", "shortest_distance_across_A": "The shortest distance between an atom of the substrate and one of the film.", "interface_dipole_eV": "How far joining raises the film's levels against the substrate's, from where a common vacuum level puts them.", "standard_errors": "Rough allowances for tied endings, a field in a slab, charge in r²SCAN's bands or a semimetal's gap on the k-mesh. They aren't statistical, and leave out the method's own error."}, "search": ["the learned potential PET-MAD, with D3's dispersion, relaxed 32 placings, and has a work of separation of 0.70 J/m² for this one", "In₄Se₃ ends, before relaxing and in one cell of its face, in InSe, In at 1.7 Å, Se at 2.6 Å", "Ni₃Sn₄ ends, before relaxing and in one cell of its face, in NiSn, Sn at 0.7 Å, Ni at 1.7 Å, Sn at 2.6 Å"], "other_endings": [], "bonding": "shortest distance across 2.32 Å (Ni–Se, the film's atom first); contacts within 1.17 times their covalent radii and 0.7 Å of both atoms' shortest: Ni–Se 2.0 per nm² at 2.32 Å, Ni–In 2.0 per nm² at 2.65 Å, Sn–In 5.9 per nm² at 2.97–3.12 Å", "structure": {"cell_A": [[4.085, 0.0, 0.0], [0.0, 12.372, 0.0], [0.0, 0.0, 53.76]], "symbols": "In Se In Se In In Se Se In In Se In Se In In Se In Se In In Se Se In In Se In Se In In Se In Se In In Se Se In In Se In Se In Ni Sn Sn Ni Sn Sn Ni Ni Sn Sn Ni Sn Sn Ni Ni Sn Sn Ni Sn Sn Ni Ni Sn Sn Ni Sn Sn Ni Ni Sn Sn Ni Sn Sn Ni Ni Sn Sn Ni Sn Sn Ni", "substrate_atoms": 42, "positions_from_the_learned_potential_A": [[4.08, 11.02, 7.11], [4.08, 8.15, 6.74], [2.04, 7.89, 8.37], [2.04, 10.44, 9.41], [2.05, 6.51, 10.78], [4.08, 10.43, 11.24], [2.05, 1.74, 11.26], [0.01, 7.88, 12.03], [2.04, 4.15, 12.31], [0.01, 0.52, 12.56], [0.0, 4.32, 14.07], [2.04, 7.49, 14.42], [2.04, 10.44, 14.43], [0.0, 1.78, 15.03], [0.0, 10.59, 16.1], [2.04, 1.93, 16.7], [2.04, 4.88, 16.71], [0.0, 8.05, 17.07], [0.0, 12.06, 18.46], [2.04, 8.18, 18.82], [0.0, 4.46, 19.1], [2.04, 10.65, 19.76], [0.0, 1.99, 20.03], [2.04, 5.87, 20.4], [2.04, 1.87, 21.79], [0.0, 11.07, 22.15], [0.0, 8.11, 22.15], [2.04, 4.41, 22.75], [2.04, 7.97, 23.83], [0.0, 4.26, 24.42], [0.0, 1.3, 24.43], [2.04, 10.51, 24.79], [2.04, 6.7, 26.32], [4.08, 10.35, 26.53], [2.03, 1.83, 26.77], [4.08, 7.96, 27.6], [2.02, 4.32, 27.83], [4.08, 0.41, 27.94], [4.07, 4.26, 29.67], [4.04, 1.65, 30.4], [1.99, 0.89, 31.88], [4.01, 5.67, 32.35], [4.0, 9.45, 46.95], [1.96, 7.88, 47.02], [4.0, 4.88, 46.58], [4.01, 7.22, 45.56], [4.01, 9.64, 44.52], [1.96, 6.74, 44.02], [4.01, 5.05, 43.85], [1.97, 4.64, 42.23], [1.97, 9.08, 42.12], [4.01, 6.21, 41.5], [4.01, 8.57, 40.56], [1.97, 4.75, 39.62], [1.97, 8.07, 39.0], [4.01, 6.32, 38.89], [1.97, 5.92, 37.3], [4.01, 4.21, 37.12], [4.01, 7.55, 36.59], [4.01, 9.9, 35.48], [1.96, 6.09, 34.7], [1.97, 9.22, 34.01], [4.01, 7.64, 34.05], [1.96, 3.26, 46.95], [4.01, 1.69, 47.02], [1.96, 11.06, 46.58], [1.97, 1.04, 45.56], [1.96, 3.45, 44.52], [4.01, 0.55, 44.02], [1.97, 11.24, 43.85], [4.01, 10.83, 42.23], [4.01, 2.9, 42.12], [1.97, 0.03, 41.5], [1.97, 2.39, 40.56], [4.01, 10.93, 39.62], [4.01, 1.88, 39.0], [1.97, 0.13, 38.89], [4.01, 12.1, 37.29], [1.97, 10.41, 37.06], [1.97, 1.32, 36.57], [1.97, 3.71, 35.6], [4.02, 12.29, 34.64], [4.01, 3.21, 34.02], [1.97, 1.56, 34.08]], "relaxed_positions_A": [[4.08, 11.02, 7.11], [4.08, 8.15, 6.74], [2.04, 7.89, 8.37], [2.04, 10.44, 9.41], [2.05, 6.51, 10.78], [4.08, 10.43, 11.24], [2.05, 1.74, 11.26], [0.01, 7.88, 12.03], [2.04, 4.15, 12.31], [0.01, 0.52, 12.56], [0.0, 4.32, 14.07], [2.04, 7.49, 14.42], [2.04, 10.44, 14.43], [0.0, 1.78, 15.03], [0.0, 10.59, 16.1], [2.04, 1.93, 16.7], [2.04, 4.88, 16.71], [0.0, 8.05, 17.07], [0.0, 12.06, 18.46], [2.04, 8.18, 18.82], [0.0, 4.46, 19.1], [2.04, 10.65, 19.76], [0.0, 1.99, 20.03], [2.04, 5.87, 20.4], [2.04, 1.87, 21.79], [0.0, 11.07, 22.15], [0.0, 8.11, 22.15], [2.04, 4.41, 22.75], [2.04, 7.97, 23.83], [0.0, 4.26, 24.42], [0.0, 1.3, 24.43], [2.04, 10.51, 24.79], [2.04, 6.75, 26.35], [4.08, 10.37, 26.52], [2.03, 1.88, 26.79], [4.08, 8.01, 27.65], [2.03, 4.37, 27.85], [4.07, 0.43, 27.91], [4.07, 4.28, 29.69], [4.05, 1.66, 30.38], [2.01, 0.92, 31.86], [4.01, 5.68, 32.34], [4.01, 9.42, 46.95], [1.97, 7.85, 47.02], [4.01, 4.85, 46.57], [4.01, 7.19, 45.56], [4.01, 9.61, 44.52], [1.97, 6.71, 44.01], [4.01, 5.02, 43.84], [1.97, 4.61, 42.22], [1.97, 9.05, 42.12], [4.01, 6.18, 41.49], [4.02, 8.54, 40.56], [1.97, 4.72, 39.62], [1.97, 8.04, 38.99], [4.01, 6.29, 38.89], [1.97, 5.9, 37.3], [4.01, 4.2, 37.11], [4.01, 7.54, 36.58], [4.01, 9.88, 35.48], [1.97, 6.08, 34.67], [1.97, 9.24, 33.97], [4.01, 7.67, 34.08], [1.97, 3.23, 46.95], [4.01, 1.66, 47.02], [1.97, 11.03, 46.57], [1.97, 1.01, 45.56], [1.97, 3.42, 44.52], [4.01, 0.52, 44.01], [1.97, 11.21, 43.84], [4.01, 10.8, 42.22], [4.02, 2.87, 42.12], [1.97, -0.0, 41.49], [1.97, 2.36, 40.56], [4.01, 10.9, 39.62], [4.02, 1.85, 38.99], [1.97, 0.1, 38.89], [4.02, 12.06, 37.3], [1.97, 10.39, 37.06], [1.97, 1.28, 36.55], [1.97, 3.7, 35.61], [4.02, 12.28, 34.64], [4.02, 3.21, 34.0], [1.98, 1.58, 34.09]], "largest_force_eV_per_A": 0.015}, "notes_on_the_results": {"warnings": ["The Fermi level has reached r²SCAN's own valence band, whose carriers hold it back, so the barriers are less sure. The edges are read just behind the relaxed atoms.", "The joined cell has rearranged, moving an atom of In in In₄Se₃ by 2.3 Å, and another search could end elsewhere.", "The crystals have begun to react or mix, and the values include that. These atoms have lost at least half of their shortest bonds to their own crystal, and are bonded to the other: 1 In of In₄Se₃ (from Se to Ni)."]}, "run_times": ["structure search with the learned potential PET-MAD and D3 (84 atoms): 185 s on 16 vCPUs (AMD EPYC).", "r²SCAN+rVV10 potentials and edges of a bulk crystal in our DFT code (28 atoms): 11 s on 16 vCPUs (AMD EPYC).", "HSE06 band edges of a bulk crystal in our DFT code (28 atoms): 13 s on 60 vCPUs (AMD EPYC).", "r²SCAN+rVV10 relaxation of a slab in our DFT code, 3 runs (42 to 84 atoms): 50 to 683 s each on 16 vCPUs (AMD EPYC, Intel Xeon).", "r²SCAN+rVV10 single point of a slab in our DFT code, 3 runs (42 to 84 atoms): 70 to 335 s each on 16 vCPUs (AMD EPYC)."]}